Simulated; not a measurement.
{"property": "energy of slip along a plane", "host": "SnO2", "host_structure": "rutile-type", "slip": "slip by [1 0 0] on (0 0 1)", "series": ["The slip by [1 0 0] on (0 0 1) in rutile-type crystals", "Slip in rutile-type SnO2"], "definition": "It's the generalised stacking-fault energy: the excess over the perfect crystal, for each unit of area, as the crystal above a plane slips on that below. Its highest value is the unstable fault energy, and isn't a dislocation's Peierls barrier. On the straight path the atoms and the cell relax only along the normal. Its second half mirrors its first. On the free path they also relax sideways, at right angles to the vector. No atom relaxes along the vector, and the plane keeps its smallest cell, so a lower route may exist. This slip was chosen for its wide gap and short vector, and needn't be one that the crystal uses. Where the plane has unlike gaps between its layers of atoms, the curve is for one of them, which the structure shows.", "method": "r²SCAN, with plane waves and PAW, in a leaning periodic cell of 42 atoms with no vacuum, and one slip plane in its 22 Å. The learned potential PET-MAD mapped 187 shifts, up to 1.7 Å to either side of the straight path. Its lowest route gave the free path's starts. The plane waves faded out smoothly about a cutoff of 540 eV, with Gaussian smearing of 0.05 eV, and energies are taken to zero width. It was relaxed on 6×6×1 k-points, and its energy is on 10×10×1. The DFT code's search for lower electronic states ran on each final structure, and included magnetic ones. HSE06, PBEsol and LDA repeated the highest points as single points on r²SCAN's structures, at 510, 510 and 510 eV. The structures were scaled by 1.002 for PBEsol and 0.994 for LDA, which brings the pure host to that functional's own volume. HSE06 took the coarser mesh, and its energies add r²SCAN's change from that to the finer one. There is no spin–orbit coupling, and no vibration or temperature. Neighbours are listed out to 2.51 Å, or to 1.22 times the nearest one's distance if that is more.", "known_errors": "The energy of slip hasn't been checked against measurements. Cells half as long again moved six curves' tops by 0.3% on average. A search on a wider grid, with about four times the points, found no lower unbroken path for any of 20 curves drawn at random.", "doubts": ["Some of these results are doubtful; see the notes after them."], "geometry_r2SCAN": {"vector_in_the_printed_cells_ang": [-4.759, 0.0, 0.0], "its_length_ang": 4.759, "gap_between_the_atomic_planes_ang": 1.6}, "straight_path": {"highest_energy_mJ_per_m2": {"r2SCAN": 4561, "HSE06": 4584, "PBEsol": 4202, "LDA": 4546}, "agreement": "The methods agree on the sign. They span 382, or 9% of their mean size.", "its_share_of_the_vector": 0.5, "steepest_slope_r2SCAN_GPa": 32.09, "curve_r2SCAN": {"share_of_the_vector": [0.062, 0.125, 0.188, 0.25, 0.312, 0.375, 0.438, 0.5], "energy_mJ_per_m2": [387, 1268, 2196, 3048, 3808, 4327, 4517, 4561], "restoring_stress_GPa": [24.25, 32.07, 29.89, 27.38, 22.85, 10.97, 3.2, 0.0], "expansion_along_the_normal_ang": [0.03, 0.12, 0.27, 0.44, 0.62, 0.94, 1.26, 1.37], "gap_on_the_mesh_eV": [1.99, 1.61, 1.24, 0.89, 0.53, 0.38, 0.37, 0.38], "shortest_distance_across_the_plane_ang": ["Sn–O 2.00", "O–Sn 2.01", "Sn–O 2.06", "O–Sn 2.17", "Sn–O 2.36", "O–O 2.53", "O–O 2.74", "O–O 2.81"]}, "at_the_highest_point_r2SCAN": {"on_the_coarser_mesh_mJ_per_m2": 4561, "nearest_inequivalent_atoms": [{"element": "Sn", "height_ang": -1.73, "neighbours_ang": "2 O at 1.999, 2 O at 2.072", "bader_charge_e": 2.28}, {"element": "O", "height_ang": -1.5, "neighbours_ang": "2 Sn at 2.072", "bader_charge_e": -1.13}, {"element": "O", "height_ang": 1.26, "neighbours_ang": "2 Sn at 2.072", "bader_charge_e": -1.13}, {"element": "Sn", "height_ang": 1.5, "neighbours_ang": "2 O at 1.999, 2 O at 2.072", "bader_charge_e": 2.28}, {"element": "Sn", "height_ang": 2.87, "neighbours_ang": "2 O at 2.064, 2 O at 2.071, 2 O at 2.119", "bader_charge_e": 2.59}, {"element": "O", "height_ang": 3.01, "neighbours_ang": "1 Sn at 1.999, 1 Sn at 2.064, 1 Sn at 2.071", "bader_charge_e": -1.31}], "cell_ang": [[4.759, 0.0, 0.0], [0.0, 4.759, 0.0], [-2.38, 0.0, 23.774]], "atoms_ang": ["Sn 2.380 2.380 0.030", "O 3.836 0.924 0.010", "O 0.924 3.836 0.010", "Sn 0.000 0.000 1.601", "O 3.303 3.303 1.630", "O 1.456 1.456 1.630", "Sn 2.380 2.380 3.249", "O 3.836 0.924 3.201", "O 0.924 3.836 3.201", "Sn 0.000 0.000 4.771", "O 3.303 3.303 4.850", "O 1.456 1.456 4.850", "Sn 2.380 2.380 6.518", "O 3.836 0.924 6.378", "O 0.924 3.836 6.378", "Sn 0.000 0.000 7.892", "O 3.303 3.303 8.125", "O 1.456 1.456 8.125", "Sn 0.000 2.380 11.118", "O 1.456 0.924 10.884", "O 3.303 3.836 10.884", "Sn 2.380 0.000 12.491", "O 0.924 3.303 12.631", "O -0.924 1.456 12.631", "Sn 0.000 2.380 14.239", "O 1.456 0.924 14.160", "O 3.303 3.836 14.160", "Sn 2.380 0.000 15.760", "O 0.924 3.303 15.809", "O -0.924 1.456 15.809", "Sn 0.000 2.380 17.409", "O 1.456 0.924 17.379", "O -1.456 3.836 17.379", "Sn 2.380 0.000 18.979", "O 0.924 3.303 18.999", "O -0.924 1.456 18.999", "Sn 0.000 2.380 20.601", "O 1.456 0.924 20.586", "O -1.456 3.836 20.586", "Sn 2.380 0.000 22.183", "O 0.924 3.303 22.198", "O -0.924 1.456 22.198"]}}, "free_path": {"highest_energy_mJ_per_m2": {"r2SCAN": 4309, "HSE06": 4214, "PBEsol": 4007, "LDA": 4381}, "agreement": "The methods agree on the sign. They span 374, or 9% of their mean size.", "its_share_of_the_vector": 0.5, "curve_r2SCAN": {"share_of_the_vector": [0.062, 0.125, 0.188, 0.25, 0.312, 0.375, 0.438, 0.5, 0.562, 0.625, 0.688, 0.75, 0.812, 0.875, 0.938], "energy_mJ_per_m2": [352, 1230, 2146, 2966, 3722, 4174, 4286, 4309, 4284, 4174, 3722, 2966, 2146, 1230, 352], "restoring_stress_GPa": [22.84, 32.57, 28.77, 26.67, 23.15, 6.66, 1.84, 0.0, -1.8, -6.69, -23.12, -26.68, -28.78, -32.59, -22.85], "expansion_along_the_normal_ang": [0.01, 0.1, 0.28, 0.45, 0.62, 1.15, 1.48, 1.61, 1.5, 1.14, 0.62, 0.45, 0.28, 0.1, 0.01], "move_to_the_side_ang": [0.0, 0.0, 0.0, 0.0, 0.0, 0.04, 0.31, 0.0, 0.0, 0.21, 0.0, 0.0, 0.0, 0.0, 0.0], "gap_on_the_mesh_eV": [2.04, 1.69, 1.33, 0.99, 0.63, 0.62, 0.67, 0.72, 0.69, 0.6, 0.63, 0.99, 1.33, 1.69, 2.04], "shortest_distance_across_the_plane_ang": ["Sn–O 2.01", "Sn–O 2.01", "O–Sn 2.07", "O–Sn 2.16", "O–Sn 2.35", "O–O 2.69", "O–O 2.94", "O–O 3.04", "O–O 2.95", "O–O 2.69", "O–Sn 2.35", "Sn–O 2.16", "Sn–O 2.07", "O–Sn 2.01", "O–Sn 2.01"]}, "at_the_highest_point_r2SCAN": {"on_the_coarser_mesh_mJ_per_m2": 4309, "nearest_inequivalent_atoms": [{"element": "Sn", "height_ang": -1.92, "neighbours_ang": "2 O at 1.981, 2 O at 2.001", "bader_charge_e": 2.34}, {"element": "O", "height_ang": -1.65, "neighbours_ang": "1 Sn at 1.981, 1 Sn at 2.107", "bader_charge_e": -1.17}, {"element": "O", "height_ang": 1.38, "neighbours_ang": "1 Sn at 1.981, 1 Sn at 2.107", "bader_charge_e": -1.17}, {"element": "Sn", "height_ang": 1.65, "neighbours_ang": "2 O at 1.981, 2 O at 2.001", "bader_charge_e": 2.34}, {"element": "Sn", "height_ang": 2.95, "neighbours_ang": "2 O at 2.033, 2 O at 2.107, 2 O at 2.134", "bader_charge_e": 2.6}, {"element": "O", "height_ang": 3.14, "neighbours_ang": "1 Sn at 2.001, 1 Sn at 2.033, 1 Sn at 2.088", "bader_charge_e": -1.31}], "cell_ang": [[4.759, 0.0, 0.0], [0.0, 4.759, 0.0], [-2.38, -0.001, 24.019]], "atoms_ang": ["Sn 2.380 2.191 -0.100", "O 3.836 0.736 -0.125", "O 0.924 3.646 -0.125", "Sn 0.000 -0.189 1.463", "O 3.303 3.113 1.500", "O 1.456 1.269 1.500", "Sn 2.380 2.191 3.124", "O 3.836 0.741 3.062", "O 0.924 3.641 3.062", "Sn 0.000 -0.189 4.625", "O 3.303 3.118 4.724", "O 1.456 1.264 4.724", "Sn 2.380 2.191 6.410", "O 3.836 0.784 6.225", "O 0.924 3.598 6.225", "Sn 0.000 -0.189 7.710", "O 3.303 3.254 7.978", "O 1.456 1.128 7.977", "Sn 0.000 2.190 11.278", "O 1.456 0.874 11.009", "O 3.303 3.507 11.010", "Sn 2.380 4.570 12.577", "O 0.924 3.163 12.763", "O -0.924 1.218 12.763", "Sn 0.000 2.190 14.363", "O 1.456 0.738 14.263", "O 3.303 3.643 14.263", "Sn 2.380 4.570 15.864", "O 0.924 3.120 15.925", "O -0.924 1.261 15.925", "Sn 0.000 2.190 17.524", "O 1.456 0.733 17.487", "O -1.456 3.648 17.487", "Sn 2.380 4.570 19.088", "O 0.924 3.115 19.112", "O -0.924 1.265 19.112", "Sn 0.000 2.190 20.714", "O 1.456 0.734 20.695", "O -1.456 3.647 20.695", "Sn 2.380 4.570 22.292", "O 0.924 3.114 22.311", "O -0.924 1.267 22.311"]}}, "perfect_crystal_r2SCAN": {"space_group": "P4_2/mnm (136)", "unstrained_cell_to_which_the_indices_refer": {"a_ang": 4.759, "b_ang": 4.759, "c_ang": 3.201, "alpha": 90.0, "beta": 90.0, "gamma": 90.0}, "bulk_modulus_at_fixed_shape_and_sites_GPa": 216, "unstrained_gap_eV": 1.78, "atoms": [{"element": "Sn", "neighbours_ang": "2 O at 2.059, 4 O at 2.066", "bader_charge_e": 2.63}, {"element": "O", "neighbours_ang": "1 Sn at 2.059, 2 Sn at 2.066", "bader_charge_e": -1.31}]}, "notes_on_the_results": {"doubts": ["On the free path the crystal came apart at 0.50 of the vector, so the energy there is that of two constrained faces, and no barrier to slip."]}, "run_times": ["r²SCAN relaxation of the perfect crystal, in the DFT code (6 atoms): 17 s on 8 vCPUs (AMD EPYC).", "a search of paths of slip on the learned potential PET-MAD (24 atoms): 92 s on 16 vCPUs (AMD EPYC).", "r²SCAN single points of the perfect crystal, in the DFT code (42 atoms): 133 s on 8 vCPUs (Intel Xeon).", "r²SCAN relaxations and single points along a slip, in the DFT code, 24 runs (42 atoms): 139 to 983 s each on 16 vCPUs (AMD EPYC, Intel Xeon).", "HSE06 single points on r²SCAN's structures, in the DFT code (42 atoms): 1,866 s on 16 vCPUs (Intel Xeon).", "PBEsol search for the perfect crystal's volume, in the DFT code (6 atoms): 7 s on 8 vCPUs (AMD EPYC).", "PBEsol single points on r²SCAN's structures, in the DFT code (42 atoms): 675 s on 16 vCPUs (Intel Xeon).", "LDA search for the perfect crystal's volume, in the DFT code (6 atoms): 7 s on 8 vCPUs (AMD EPYC).", "LDA single points on r²SCAN's structures, in the DFT code (42 atoms): 491 s on 16 vCPUs (Intel Xeon)."]}